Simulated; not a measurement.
{"title": "Diffusion of W through NbSi₂, as an interstitial", "series": ["Guests in NbSi₂, between the sites", "W in silicides, between the sites"], "method": "Plane-wave PAW DFT in our DFT code, in a neutral periodic cell of the ideal crystal, of fixed size, at 0 K, with no zero-point energy or spin–orbit coupling. The learned potential PET-OMat-S 1.0 proposed starting structures, and gives none of the values. r²SCAN relaxed them with quicker settings: a 2×2×2 k-mesh, a smearing of 0.2 eV, coarser grids, larger cores for a host's late metals, and plane waves that fade out around 390 eV. r²SCAN's energies are single points at those structures, on a 5×5×5 mesh (interpolated from a coarser one) with that cutoff at 390 eV and a search for lower electronic and magnetic states, and are extrapolated from a smearing of 0.1 eV to none. PBEsol, RPBE and optB86b-vdW gave single points on the coarse mesh, with spin only where r²SCAN has moments and with those structures stretched to each one's own lattice, and take r²SCAN's correction for the mesh.", "search": "The potential found 20 forms and tried 90 paths between them. r²SCAN then made 24 relaxations, screened the saddles that could matter by single points, and made 8 climbing-image elastic bands, from bent starts. No saddle's vibrations were calculated. The search lets the guest push out a host atom that stays near, but adds no other defect to the ideal crystal. This is diffusion through the perfect lattice, while in a real film grain boundaries are often much faster.", "definitions": "The migration barrier is the highest saddle of the lowest path found on which the guest can travel without end, over the defect's lowest form. The highest saddle over the guest's own element is the solution energy plus the barrier. The guest comes from body-centred cubic W. A relaxation volume is by how much the defect would swell the crystal at a fixed shape (which the bulk modulus also assumes), and directions are on the conventional cell's three axes.", "known_errors": "Interstitials' barriers in compounds haven't been checked against measurements. In tests, a final mesh 1.6 times as dense moved 9 barriers by 0.01 eV on average (0.4% of their size, and 0.03 eV at most), and 21 vacancies' formation energies by 0.03 eV on average (1.4% of their size, and 0.13 eV at most). Cells of twice the size moved 14 barriers by 0.09 eV on average (3.0% of their size, and 0.39 eV at most), and 12 vacancies' formation energies by 0.07 eV on average (2.3% of their size, and 0.29 eV at most). VASP in our DFT code's place moved 7 barriers by 0.01 eV on average (0.3% of their size, and 0.02 eV at most), and 4 vacancies' formation energies by 0.01 eV on average (0.3% of their size, and 0.02 eV at most). The search can miss a lower path or form. Of 53 routes that a test searched again, twice as hard and with other potentials, 4 ended with a saddle or a resting form over 0.1 eV lower, and 2 with one that much higher, by up to 23% of the barrier. ", "host": {"name": "NbSi₂", "structure": "CrSi₂ type", "space_group": "P6_222 (180)", "r²SCAN lattice constants, Å": [4.795, 4.795, 6.582], "r²SCAN bulk modulus, GPa": 185, "supercell": "162 sites, at least 13.16 Å from their images", "formation energy, eV per atom": {"r²SCAN": -0.54, "PBEsol": -0.66, "RPBE": -0.53, "optB86b-vdW": -0.53}, "r²SCAN mean Bader charges, e": {"Nb": 0.9, "Si": -0.45}, "r²SCAN chemical potentials, in eV from the pure elements'": {"Nb-rich": {"Nb": 0.0, "Si": -0.8}, "Si-rich": {"Nb": -1.61, "Si": 0.0}}}, "values": {"migration barrier, eV": {"r²SCAN": 0.85, "PBEsol": 0.77, "RPBE": 0.82, "optB86b-vdW": 0.86}, "solution energy, eV": {"r²SCAN": 5.19, "PBEsol": 5.3, "RPBE": 4.97, "optB86b-vdW": 4.98}, "highest saddle over the guest's own element, eV": {"r²SCAN": 6.04, "PBEsol": 6.07, "RPBE": 5.78, "optB86b-vdW": 5.84}, "directions": "That barrier is for travel in all three dimensions.", "agreement": "r²SCAN, PBEsol, RPBE and optB86b-vdW put the migration barrier from 0.77 to 0.86 eV, a spread of 11% of r²SCAN's value."}, "rates": {"about": "Each is log₁₀ of a rate in s⁻¹, as ν exp(−E/kT) with that functional's energy. ν is 2.7 THz, the frequency in a sine-shaped well of the limiting hop's r²SCAN height, length and mass. That leaves out the entropy and the number of equivalent hops, which can add two or more decades, and an error of 0.1 eV is 0.75 decades at 400 °C.", "one interstitial's passages over the highest saddle": {"100 °C": {"r²SCAN": 0.9, "PBEsol": 2.1, "RPBE": 1.4, "optB86b-vdW": 0.8}, "400 °C": {"r²SCAN": 6.1, "PBEsol": 6.7, "RPBE": 6.3, "optB86b-vdW": 6.0}, "800 °C": {"r²SCAN": 8.4, "PBEsol": 8.8, "RPBE": 8.6, "optB86b-vdW": 8.4}}}, "the lowest form, in r²SCAN": {"form": "The guest lies off the sites, 1.73 Å from the nearest.", "guest's nearest atoms' distances, Å": {"Si": [2.28, 2.28, 2.3, 2.3], "Nb": [2.58, 2.59, 2.86, 2.86]}, "guest's Bader charge, e": -1.16, "guest's Bader volume, Å³": 18.0, "guest's moment, μB": 0.0, "relaxation volume, Å³": 26.3, "atoms around the guest (x y z from it, Å)": "Si 1.73 0.43 -1.42; Si -1.72 0.43 1.43; Si -1.49 -1.13 -1.34; Si 1.50 -1.12 1.35; Nb -1.33 1.93 -1.09; Nb 1.33 1.93 1.09; Nb 1.27 -2.33 -1.09; Nb -1.27 -2.33 1.09; Nb 0.01 -0.20 -3.27; Nb 0.00 -0.20 3.27"}, "the highest saddle, in r²SCAN": {"on a hop in which": "the guest moves 1.64 Å, an atom of Si moves 1.16 Å and an atom of Si moves 1.05 Å", "guest's nearest atoms' distances, Å": {"Si": [2.33, 2.37, 2.38, 2.61, 2.94], "Nb": [2.54, 2.75, 2.82]}, "guest's moment, μB": 0.0, "relaxation volume, Å³": 23.2, "atoms around the guest (x y z from it, Å)": "Si 0.23 2.28 0.43; Si 1.34 -1.54 1.21; Si -1.25 -0.18 -2.02; Nb -2.44 0.61 0.33; Si 1.40 1.13 -1.89; Nb 2.66 0.58 0.38; Nb 1.39 -1.56 -1.89; Si -1.01 1.19 2.49; Si 1.35 0.15 2.75; Nb -1.00 -1.51 2.51; Si -2.20 -2.24 0.30; Nb -1.07 2.55 -1.83"}, "path": {"about": "Energies here are r²SCAN's with the quicker settings, over form A, which is the lowest with the final ones. These hops can be repeated without end, and each round advances the guest by 2.19 Å along [0 0 1] on average.", "forms": {"A": {"energy, eV": 0.0, "form": "The guest lies off the sites, 1.73 Å from the nearest."}, "B": {"energy, eV": 0.04, "form": "The guest lies off the sites, 1.28 Å from the nearest. Empty or shared sites: Si (1.3 Å from the guest), Si (1.3 Å from the guest). An atom of Si (2.4 Å from the guest) lies off the sites, 2.27 Å from an atom of Si. An atom of Si (2.4 Å from the guest) lies off the sites, 2.27 Å from an atom of Si."}, "C": {"energy, eV": 0.18, "form": "The guest lies off the sites, 1.32 Å from the nearest. Empty or shared sites: Si (1.3 Å from the guest), Si (1.3 Å from the guest). An atom of Si (2.3 Å from the guest) lies off the sites, 2.26 Å from an atom of Si. An atom of Si (2.3 Å from the guest) lies off the sites, 2.26 Å from an atom of Si."}}, "hops": [{"from": "A", "to": "B", "in which": "an atom of Si moves 1.15 Å and the guest moves 1.14 Å", "top, eV": 0.47}, {"from": "B", "to": "C", "in which": "the guest moves 1.64 Å, an atom of Si moves 1.16 Å and an atom of Si moves 1.05 Å", "top, eV": 0.86}, {"from": "C", "to": "B", "in which": "the guest moves 1.64 Å, an atom of Si moves 1.16 Å and an atom of Si moves 1.05 Å", "top, eV": 0.86}, {"from": "B", "to": "A", "in which": "an atom of Si moves 1.15 Å and the guest moves 1.14 Å", "top, eV": 0.47}]}, "run_times": ["r²SCAN relaxation of the perfect supercell, in our DFT code (162 atoms): 75 s on 16 vCPUs (AMD EPYC).", "r²SCAN single points at the full cutoff, on the fine mesh with a search for lower electronic states, and on the coarse mesh, in our DFT code, 4 runs (162 to 163 atoms): 35 to 43 s each on one H100.", "single points in PBEsol, RPBE, optB86b-vdW, in our DFT code, 2 runs (162 to 163 atoms): 15 to 22 s each on one H100.", "relaxations of a reference crystal or molecule in each functional, in our DFT code, 8 runs (1 to 9 atoms): 4 to 38 s each on 8 vCPUs (AMD EPYC).", "a search for forms and paths with the learned potential PET-OMat-S 1.0, which only proposes structures (163 atoms): 1,112 s on 8 vCPUs (Intel Xeon).", "a stretch of the search for the lowest path, which is many r²SCAN relaxations and elastic bands, in our DFT code (163 atoms): 333 s on one H100."]}